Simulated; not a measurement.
{"material": "Immm Ti₃B₄(001) on Cmcm BaPdS₂(110)", "family": "metals on semiconductors and insulators", "design": {"substrate": "BaPdS2", "film": "Ti3B4", "fit": 1}, "method": "One abrupt interface between two stoichiometric slabs in vacuum, at 0 K, with the film strained to the substrate. Indices are on the axes of each space group's standard setting. Each crystal was relaxed beforehand in r²SCAN+rVV10 in VASP. The learned potential PET-MAD ranked its faces and endings, and with D3 chose the arrangement, and but for magnetic metals and some other magnets set the film's thinning and inner displacements and each slab's far face, which DFT holds as they are. r²SCAN+rVV10 in our DFT code (PAW, 480 eV, dipole correction) relaxed up to 6 Å on each side of the interface, and the same atoms of each slab alone, for up to three pairs of endings. The values are those of the pair with the highest work of separation less the cost of its two cuts, which is the potential's less what the bare slabs gain in DFT. Band edges are those of the unstrained bulk crystals in HSE06, plus any spin–orbit shift from r²SCAN in VASP, lined up by the atoms' potentials in each slab's middle, and followed to the interface along any field there.", "check_against_measurements": {"summary": "The barriers were compared with published measurements on 249 pairs, whatever face was measured and with a pair's two barriers related by its measured gap, and were 0.45 eV off for electrons and 0.53 for holes (root mean square), with the largest misses on wide gaps. Their differences between two substrates under one metal beat predicting none, though for electrons only narrowly without the gaps of over 5 eV, but those between two metals on one substrate didn't: they were 0.44 eV off against 0.38, though 70% of those measured at 0.2 eV or more had the right sign. The works were compared with those of 62 pairs, mostly from liquid drops on ceramics or glass and then raised by 28% (the median by which the solid metals' calculated surface energies exceed their liquids' measured surface tensions), and were 0.76 J/m² too high on average, most of all on nitrides, SiC and diamond, and their differences were worse than predicting none (1.04 against 0.54 J/m²). The dipole is unchecked. Where two metals' barriers were calculated to differ by 0.65 eV or more, the measured difference was typically a third of that, so a ranking of metals is the calculation's, and may not hold in real contacts. The 25 electron barriers that were calculated at 0.6 eV or less, with 1.5 eV or more for holes, were 0.5 eV too low on average. About a fifth of the library was added after this comparison: most of its magnets, ordered alloys and semimetals, every crystal of over 24 atoms, and those with Pr, Nd or a noble gas. Eleven electron barriers with those metals, seven of them Cr's, were then 0.77 eV off, or 0.43 without Cr on BN, which was 2.2 eV too low. Three more were stopped unfinished.", "properties": {"electron barrier": {"bar": "missed, with an error in a change of substrate of 0.63 eV, against a bar of 0.40 and 1.31 for predicting no change", "least_change_taken_as_resolved": "0.65 eV"}, "hole barrier": {"bar": "missed, with an error in a change of substrate of 0.80 eV, against a bar of 0.40 and 1.71 for predicting no change", "least_change_taken_as_resolved": "0.8 eV"}}, "failed": {"a barrier's change between two metals on one substrate": "an error of 0.44 eV, against a bar of 0.40 and 0.38 for predicting no change", "work of separation": "an error in a change of 1.04 J/m², against a bar of 0.45 and 0.54 for predicting no change"}}, "known_limit": "Against measurements of liquid metals on crystals with a gap, this method's works of separation did worse than predicting no change. They are those of ideal, clean faces, and can be many times the measured ones, above all on diamond, SiC and nitrides.", "warnings": ["Nothing tests how far the two crystals would react in time, or whether this interface could be grown. Other faces, endings or oxygen contents can give very different values."], "caution": "Some of these results are doubtful; see the notes after them.", "substrate": {"formula": "BaPdS2", "space_group": "Cmcm", "lattice_lengths_A": [6.777, 10.667, 5.605], "face": "(110)", "cells_in_the_ending": 1, "outer_planes_before_relaxing": "BaS, S at 1.2 Å, Pd₂ at 2.0 Å, S at 2.8 Å", "on_the_relaxed_bare_face": "each element's outermost atom lies at a depth of 0.0 Å for S, 0.2 Å for Ba and 1.9 Å for Pd", "hse06_gap_eV": 1.2, "r2scan_rvv10_gap_without_spin_orbit_coupling_eV": 0.33, "spin_orbit_coupling_included": true, "bare_ionisation_energy_eV": 4.14, "bare_electron_affinity_eV": 2.94}, "film": {"formula": "Ti3B4", "space_group": "Immm", "lattice_lengths_A": [3.033, 3.254, 13.715], "face": "(001)", "cells_in_the_ending": 1, "outer_planes_before_relaxing": "Ti, B at 0.7 Å, B at 1.7 Å, Ti at 2.5 Å", "on_the_relaxed_bare_face": "each element's outermost atom lies at a depth of 0.0 Å for Ti and 0.6 Å for B", "note": "The lattice lengths are the unstrained crystal's, and the bare levels the strained film's.", "bare_work_function_eV": 3.49}, "fit": "10 cells of Ti₃B₄(001) on 3 of BaPdS₂(110), with [100] along [1-10], in 106.2 Å² and 236 atoms; the film is strained by +4.2% and +3.3% in the plane and −1.2% along its normal", "values": {"electron_barrier_eV": -0.14, "hole_barrier_eV": 1.34, "work_of_separation_J_per_m2": 2.75, "shortest_distance_across_A": 1.92, "interface_dipole_eV": 0.69}, "standard_errors": {"electron_barrier_eV": 0.2, "hole_barrier_eV": 0.2, "interface_dipole_eV": 0.2}, "definitions": {"electron_barrier_eV": "The substrate's conduction edge less the Fermi level.", "hole_barrier_eV": "The Fermi level less the substrate's valence edge.", "work_of_separation_J_per_m2": "The energy to part the interface into two relaxed slabs, with the film still strained.", "shortest_distance_across_A": "The shortest distance between an atom of the substrate and one of the film.", "interface_dipole_eV": "How far joining raises the film's levels against the substrate's, from where a common vacuum level puts them.", "standard_errors": "Rough allowances for tied endings, a field in a slab, charge in r²SCAN's bands or a semimetal's gap on the k-mesh. They aren't statistical, and leave out the method's own error."}, "search": ["the learned potential PET-MAD, with D3's dispersion, relaxed 32 placings, and has a work of separation of 3.13 J/m² for this one", "BaPdS₂ ends, before relaxing and in one cell of its face, in BaS, S at 1.2 Å, Pd₂ at 2.0 Å, S at 2.8 Å", "Ti₃B₄ ends, before relaxing and in one cell of its face, in Ti, B at 0.7 Å, B at 1.7 Å, Ti at 2.5 Å"], "other_endings": [], "bonding": "shortest distance across 1.92 Å (B–S, the film's atom first); contacts within 1.17 times their covalent radii and 0.7 Å of both atoms' shortest: B–S 4.7 per nm² at 1.92–2.06 Å, B–Pd 1.9 per nm² at 2.24–2.28 Å, Ti–S 17.9 per nm² at 2.38–2.66 Å, Ti–Pd 10.4 per nm² at 2.62–2.94 Å", "structure": {"cell_A": [[0.0, 6.319, 0.0], [-16.814, 0.0, 0.0], [0.0, 0.0, 48.0]], "symbols": "Ba S S Pd Pd S S Ba Ba S S Pd Pd S S Ba Ba S S Pd Pd S S Ba Ba S S Pd Pd S S Ba Ba S S Pd Pd S S Ba Ba S S Pd Pd S S Ba Ba S S Pd Pd S S Ba Ba S S Pd Pd S S Ba Ba S S Pd Pd S S Ba Ba S S Pd Pd S S Ba Ba S S Pd Pd S S Ba Ba S S Pd Pd S S Ba Ti B B Ti B B Ti Ti B B Ti B B Ti Ti B B Ti B B Ti Ti B B Ti B B Ti Ti B B Ti B B Ti Ti B B Ti B B Ti Ti B B Ti B B Ti Ti B B Ti B B Ti Ti B B Ti B B Ti Ti B B Ti B B Ti Ti B B Ti B B Ti Ti B B Ti B B Ti Ti B B Ti B B Ti Ti B B Ti B B Ti Ti B B Ti B B Ti Ti B B Ti B B Ti Ti B B Ti B B Ti Ti B B Ti B B Ti Ti B B Ti B B Ti Ti B B Ti B B Ti", "substrate_atoms": 96, "positions_from_the_learned_potential_A": [[-7.0, 1.13, 7.08], [-7.01, 4.35, 6.87], [-9.81, 6.27, 7.9], [-8.41, 4.51, 8.75], [-11.2, 4.5, 8.75], [-7.0, 2.8, 9.62], [-9.81, 4.59, 10.7], [-9.81, 1.38, 10.81], [-7.01, 4.12, 12.51], [-7.01, 0.94, 12.6], [-9.81, 2.68, 13.7], [-8.41, 0.95, 14.51], [-11.21, 0.95, 14.51], [-7.01, 5.54, 15.32], [-9.81, 0.96, 16.42], [-9.81, 4.1, 16.51], [-7.01, 0.49, 18.23], [-7.01, 3.63, 18.32], [-9.81, 5.36, 19.42], [-8.41, 3.63, 20.23], [-11.21, 3.63, 20.23], [-7.01, 1.9, 21.04], [-9.81, 3.64, 22.14], [-9.81, 0.46, 22.23], [-7.14, 3.17, 23.94], [-7.23, 6.3, 24.05], [-10.06, 2.81, 25.9], [-6.09, 0.54, 26.17], [-11.16, 2.14, 27.97], [-6.85, 5.11, 27.55], [-7.97, 2.01, 28.41], [-9.63, 6.01, 26.01], [-1.4, 1.13, 7.08], [-1.4, 4.35, 6.87], [-4.2, 6.27, 7.9], [-2.81, 4.51, 8.75], [-5.59, 4.5, 8.75], [-1.4, 2.8, 9.62], [-4.2, 4.59, 10.7], [-4.2, 1.38, 10.81], [-1.4, 4.12, 12.51], [-1.4, 0.94, 12.6], [-4.2, 2.68, 13.7], [-2.8, 0.95, 14.51], [-5.6, 0.95, 14.51], [-1.4, 5.54, 15.32], [-4.2, 0.96, 16.42], [-4.2, 4.1, 16.51], [-1.4, 0.49, 18.23], [-1.4, 3.63, 18.32], [-4.2, 5.36, 19.42], [-2.8, 3.63, 20.23], [-5.6, 3.63, 20.23], [-1.4, 1.9, 21.04], [-4.2, 3.64, 22.14], [-4.2, 0.46, 22.23], [-1.31, 3.14, 23.72], [-1.4, 6.13, 24.44], [-4.5, 2.21, 25.58], [-2.27, 1.44, 26.15], [-4.54, 2.0, 27.96], [-1.13, 5.19, 28.4], [-1.5, 2.04, 28.36], [-3.78, 5.05, 26.41], [-12.61, 1.13, 7.08], [-12.61, 4.35, 6.87], [-15.41, 6.27, 7.9], [-14.02, 4.51, 8.75], [-16.8, 4.5, 8.75], [-12.61, 2.8, 9.62], [-15.41, 4.59, 10.7], [-15.41, 1.38, 10.81], [-12.61, 4.12, 12.51], [-12.61, 0.94, 12.6], [-15.41, 2.68, 13.7], [-14.01, 0.95, 14.51], [0.0, 0.95, 14.51], [-12.61, 5.54, 15.32], [-15.41, 0.96, 16.42], [-15.41, 4.1, 16.51], [-12.61, 0.49, 18.23], [-12.61, 3.63, 18.32], [-15.41, 5.36, 19.42], [-14.01, 3.63, 20.23], [0.0, 3.63, 20.23], [-12.61, 1.9, 21.04], [-15.41, 3.64, 22.14], [-15.41, 0.46, 22.23], [-12.46, 3.17, 23.9], [-12.58, 6.22, 24.65], [-15.32, 2.36, 25.02], [-13.38, 1.25, 26.57], [-16.51, 2.15, 27.01], [-11.34, 5.18, 28.45], [-14.53, 2.09, 28.38], [-15.52, 5.4, 26.07], [-11.29, 2.03, 41.13], [-9.61, 3.61, 40.52], [-12.97, 5.19, 39.6], [-11.29, 3.61, 38.74], [-12.97, 5.19, 37.85], [-12.97, 3.61, 36.94], [-11.29, 5.19, 36.26], [-9.61, 3.61, 34.48], [-11.29, 2.03, 33.8], [-11.29, 3.61, 32.88], [-12.97, 2.04, 32.0], [-11.29, 3.6, 31.13], [-11.29, 5.2, 30.38], [-12.98, 3.62, 29.53], [-7.93, 2.03, 41.13], [-6.25, 3.61, 40.52], [-9.61, 5.19, 39.6], [-7.93, 3.61, 38.74], [-9.61, 5.19, 37.85], [-9.61, 3.61, 36.94], [-7.93, 5.19, 36.26], [-6.24, 3.61, 34.48], [-7.92, 2.03, 33.79], [-7.91, 3.6, 32.88], [-9.61, 2.03, 31.99], [-7.91, 3.62, 31.12], [-7.97, 5.19, 30.32], [-9.59, 3.63, 29.51], [-4.56, 2.03, 41.13], [-2.88, 3.61, 40.52], [-6.24, 5.19, 39.6], [-4.56, 3.61, 38.74], [-6.24, 5.19, 37.85], [-6.24, 3.61, 36.94], [-4.56, 5.19, 36.26], [-2.88, 3.61, 34.48], [-4.57, 2.03, 33.77], [-4.57, 3.61, 32.86], [-6.23, 2.03, 31.97], [-4.58, 3.61, 31.09], [-4.56, 5.18, 30.22], [-6.26, 3.65, 29.43], [-1.2, 2.03, 41.13], [-16.33, 3.61, 40.52], [-2.88, 5.19, 39.6], [-1.2, 3.61, 38.74], [-2.88, 5.19, 37.85], [-2.88, 3.61, 36.94], [-1.2, 5.19, 36.26], [-16.33, 3.61, 34.48], [-1.2, 2.03, 33.8], [-1.2, 3.62, 32.9], [-2.89, 2.03, 31.99], [-1.19, 3.62, 31.16], [-1.18, 5.2, 30.37], [-2.84, 3.61, 29.56], [-14.65, 2.03, 41.13], [-12.97, 3.61, 40.52], [-16.33, 5.19, 39.6], [-14.65, 3.61, 38.74], [-16.33, 5.19, 37.85], [-16.33, 3.61, 36.94], [-14.65, 5.19, 36.26], [-12.97, 3.61, 34.48], [-14.65, 2.03, 33.79], [-14.65, 3.62, 32.88], [-16.32, 2.04, 32.02], [-14.65, 3.64, 31.13], [-14.65, 5.21, 30.2], [-16.34, 3.6, 29.54], [-11.29, 5.19, 41.13], [-9.61, 0.45, 40.52], [-12.97, 2.03, 39.6], [-11.29, 0.45, 38.74], [-12.97, 2.03, 37.85], [-12.97, 0.45, 36.94], [-11.29, 2.03, 36.26], [-9.61, 0.45, 34.48], [-11.29, 5.19, 33.79], [-11.29, 0.46, 32.88], [-12.98, 5.2, 32.0], [-11.3, 0.48, 31.14], [-11.29, 2.04, 30.23], [-12.95, 0.47, 29.47], [-7.93, 5.19, 41.13], [-6.25, 0.45, 40.52], [-9.61, 2.03, 39.6], [-7.93, 0.45, 38.74], [-9.61, 2.03, 37.85], [-9.61, 0.45, 36.94], [-7.93, 2.03, 36.26], [-6.24, 0.45, 34.48], [-7.92, 5.19, 33.79], [-7.91, 0.46, 32.88], [-9.6, 5.19, 32.02], [-7.91, 0.44, 31.13], [-7.91, 2.02, 30.34], [-9.62, 0.46, 29.57], [-4.56, 5.19, 41.13], [-2.88, 0.45, 40.52], [-6.24, 2.03, 39.6], [-4.56, 0.45, 38.74], [-6.24, 2.03, 37.85], [-6.24, 0.45, 36.94], [-4.56, 2.03, 36.26], [-2.88, 0.45, 34.48], [-4.57, 5.19, 33.78], [-4.58, 0.45, 32.86], [-6.25, 5.19, 31.98], [-4.58, 0.44, 31.09], [-4.57, 2.02, 30.2], [-6.28, 0.38, 29.39], [-1.2, 5.19, 41.13], [-16.33, 0.45, 40.52], [-2.88, 2.03, 39.6], [-1.2, 0.45, 38.74], [-2.88, 2.03, 37.85], [-2.88, 0.45, 36.94], [-1.2, 2.03, 36.26], [-16.33, 0.45, 34.48], [-1.2, 5.19, 33.8], [-1.2, 0.45, 32.9], [-2.89, 5.19, 32.0], [-1.19, 0.46, 31.16], [-1.18, 2.04, 30.37], [-2.84, 0.45, 29.55], [-14.65, 5.19, 41.13], [-12.97, 0.45, 40.52], [-16.33, 2.03, 39.6], [-14.65, 0.45, 38.74], [-16.33, 2.03, 37.85], [-16.33, 0.45, 36.94], [-14.65, 2.03, 36.26], [-12.97, 0.45, 34.48], [-14.65, 5.2, 33.8], [-14.65, 0.45, 32.88], [-16.31, 5.2, 32.0], [-14.64, 0.44, 31.12], [-14.64, 2.04, 30.37], [-16.35, 0.51, 29.53]], "relaxed_positions_A": [[-7.0, 1.13, 7.08], [-7.01, 4.35, 6.87], [-9.81, 6.27, 7.9], [-8.41, 4.51, 8.75], [-11.2, 4.5, 8.75], [-7.0, 2.8, 9.62], [-9.81, 4.59, 10.7], [-9.81, 1.38, 10.81], [-7.01, 4.12, 12.51], [-7.01, 0.94, 12.6], [-9.81, 2.68, 13.7], [-8.41, 0.95, 14.51], [-11.21, 0.95, 14.51], [-7.01, 5.54, 15.32], [-9.81, 0.96, 16.42], [-9.81, 4.1, 16.51], [-7.01, 0.49, 18.23], [-7.01, 3.63, 18.32], [-9.81, 5.36, 19.42], [-8.41, 3.63, 20.23], [-11.21, 3.63, 20.23], [-7.01, 1.9, 21.04], [-9.81, 3.64, 22.14], [-9.81, 0.46, 22.23], [-7.14, 3.14, 24.0], [-7.23, 6.28, 24.03], [-10.02, 2.74, 25.79], [-6.03, 0.54, 26.16], [-11.09, 2.18, 27.98], [-6.71, 5.07, 27.5], [-8.01, 1.99, 28.44], [-9.55, 5.97, 26.04], [-1.4, 1.13, 7.08], [-1.4, 4.35, 6.87], [-4.2, 6.27, 7.9], [-2.81, 4.51, 8.75], [-5.59, 4.5, 8.75], [-1.4, 2.8, 9.62], [-4.2, 4.59, 10.7], [-4.2, 1.38, 10.81], [-1.4, 4.12, 12.51], [-1.4, 0.94, 12.6], [-4.2, 2.68, 13.7], [-2.8, 0.95, 14.51], [-5.6, 0.95, 14.51], [-1.4, 5.54, 15.32], [-4.2, 0.96, 16.42], [-4.2, 4.1, 16.51], [-1.4, 0.49, 18.23], [-1.4, 3.63, 18.32], [-4.2, 5.36, 19.42], [-2.8, 3.63, 20.23], [-5.6, 3.63, 20.23], [-1.4, 1.9, 21.04], [-4.2, 3.64, 22.14], [-4.2, 0.46, 22.23], [-1.31, 3.15, 23.72], [-1.44, 6.18, 24.37], [-4.5, 2.22, 25.52], [-2.24, 1.55, 26.16], [-4.51, 1.97, 27.97], [-1.14, 5.19, 28.41], [-1.58, 2.03, 28.35], [-3.72, 5.04, 26.33], [-12.61, 1.13, 7.08], [-12.61, 4.35, 6.87], [-15.41, 6.27, 7.9], [-14.02, 4.51, 8.75], [-16.8, 4.5, 8.75], [-12.61, 2.8, 9.62], [-15.41, 4.59, 10.7], [-15.41, 1.38, 10.81], [-12.61, 4.12, 12.51], [-12.61, 0.94, 12.6], [-15.41, 2.68, 13.7], [-14.01, 0.95, 14.51], [0.0, 0.95, 14.51], [-12.61, 5.54, 15.32], [-15.41, 0.96, 16.42], [-15.41, 4.1, 16.51], [-12.61, 0.49, 18.23], [-12.61, 3.63, 18.32], [-15.41, 5.36, 19.42], [-14.01, 3.63, 20.23], [0.0, 3.63, 20.23], [-12.61, 1.9, 21.04], [-15.41, 3.64, 22.14], [-15.41, 0.46, 22.23], [-12.49, 3.11, 23.99], [-12.61, 6.19, 24.67], [-15.38, 2.48, 25.08], [-13.27, 1.06, 26.72], [-16.52, 2.15, 27.11], [-11.31, 5.18, 28.47], [-14.5, 2.09, 28.38], [-15.58, 5.48, 25.99], [-11.29, 2.03, 41.17], [-9.61, 3.61, 40.57], [-12.97, 5.19, 39.64], [-11.29, 3.61, 38.79], [-12.97, 5.19, 37.89], [-12.97, 3.61, 36.98], [-11.29, 5.19, 36.3], [-9.61, 3.61, 34.52], [-11.29, 2.03, 33.84], [-11.29, 3.6, 32.92], [-12.96, 2.03, 32.02], [-11.28, 3.6, 31.17], [-11.28, 5.19, 30.4], [-12.94, 3.61, 29.56], [-7.93, 2.03, 41.17], [-6.25, 3.61, 40.57], [-9.61, 5.19, 39.64], [-7.93, 3.61, 38.79], [-9.61, 5.19, 37.89], [-9.61, 3.61, 36.98], [-7.93, 5.19, 36.3], [-6.24, 3.61, 34.52], [-7.92, 2.03, 33.83], [-7.91, 3.6, 32.92], [-9.61, 2.03, 32.03], [-7.92, 3.61, 31.16], [-7.98, 5.18, 30.32], [-9.58, 3.62, 29.57], [-4.56, 2.03, 41.17], [-2.88, 3.61, 40.57], [-6.25, 5.19, 39.64], [-4.56, 3.61, 38.79], [-6.24, 5.19, 37.89], [-6.24, 3.61, 36.98], [-4.56, 5.19, 36.3], [-2.88, 3.61, 34.52], [-4.57, 2.02, 33.81], [-4.58, 3.6, 32.89], [-6.23, 2.02, 31.99], [-4.59, 3.6, 31.12], [-4.56, 5.18, 30.26], [-6.27, 3.65, 29.45], [-1.2, 2.03, 41.17], [-16.33, 3.61, 40.57], [-2.88, 5.19, 39.64], [-1.2, 3.61, 38.79], [-2.88, 5.19, 37.89], [-2.88, 3.61, 36.98], [-1.2, 5.19, 36.3], [-16.33, 3.61, 34.52], [-1.2, 2.03, 33.84], [-1.2, 3.61, 32.93], [-2.91, 2.02, 32.01], [-1.19, 3.61, 31.18], [-1.18, 5.19, 30.39], [-2.87, 3.61, 29.59], [-14.65, 2.03, 41.17], [-12.97, 3.61, 40.57], [-16.33, 5.19, 39.64], [-14.65, 3.61, 38.79], [-16.33, 5.19, 37.89], [-16.33, 3.61, 36.98], [-14.65, 5.19, 36.3], [-12.97, 3.61, 34.52], [-14.65, 2.03, 33.83], [-14.64, 3.61, 32.91], [-16.31, 2.03, 32.03], [-14.64, 3.63, 31.15], [-14.65, 5.2, 30.24], [-16.34, 3.61, 29.56], [-11.29, 5.19, 41.17], [-9.61, 0.45, 40.57], [-12.97, 2.03, 39.64], [-11.29, 0.45, 38.79], [-12.97, 2.03, 37.89], [-12.97, 0.45, 36.98], [-11.29, 2.03, 36.3], [-9.61, 0.45, 34.52], [-11.29, 5.19, 33.83], [-11.29, 0.45, 32.92], [-12.98, 5.19, 32.03], [-11.29, 0.47, 31.17], [-11.28, 2.03, 30.25], [-12.92, 0.46, 29.51], [-7.93, 5.19, 41.17], [-6.25, 0.45, 40.57], [-9.61, 2.03, 39.64], [-7.93, 0.45, 38.79], [-9.61, 2.03, 37.89], [-9.61, 0.45, 36.98], [-7.93, 2.03, 36.3], [-6.24, 0.45, 34.52], [-7.92, 5.18, 33.82], [-7.91, 0.45, 32.92], [-9.6, 5.19, 32.05], [-7.92, 0.43, 31.17], [-7.91, 2.01, 30.36], [-9.61, 0.45, 29.61], [-4.56, 5.19, 41.17], [-2.88, 0.45, 40.57], [-6.25, 2.03, 39.64], [-4.56, 0.45, 38.79], [-6.24, 2.03, 37.89], [-6.24, 0.45, 36.98], [-4.56, 2.03, 36.3], [-2.88, 0.45, 34.52], [-4.57, 5.18, 33.81], [-4.58, 0.45, 32.89], [-6.25, 5.18, 32.0], [-4.6, 0.44, 31.11], [-4.59, 2.02, 30.2], [-6.3, 0.34, 29.4], [-1.2, 5.19, 41.17], [-16.33, 0.45, 40.57], [-2.88, 2.03, 39.64], [-1.2, 0.45, 38.79], [-2.88, 2.03, 37.89], [-2.88, 0.45, 36.98], [-1.2, 2.03, 36.3], [-16.33, 0.45, 34.52], [-1.2, 5.19, 33.83], [-1.2, 0.45, 32.93], [-2.91, 5.19, 32.02], [-1.19, 0.45, 31.18], [-1.18, 2.03, 30.37], [-2.88, 0.44, 29.58], [-14.65, 5.19, 41.17], [-12.97, 0.45, 40.57], [-16.33, 2.03, 39.64], [-14.65, 0.45, 38.79], [-16.33, 2.03, 37.89], [-16.33, 0.45, 36.98], [-14.65, 2.03, 36.3], [-12.97, 0.45, 34.52], [-14.65, 5.19, 33.83], [-14.64, 0.45, 32.91], [-16.31, 5.19, 32.03], [-14.64, 0.44, 31.13], [-14.63, 2.03, 30.36], [-16.35, 0.5, 29.55]], "largest_force_eV_per_A": 0.055}, "notes_on_the_results": {"warnings": ["The Fermi level has reached r²SCAN's own conduction band, whose carriers hold it back, so the barriers are less sure. The edges are read just behind the relaxed atoms.", "A negative barrier's size isn't reliable, since the edges were corrected after the charge had settled, and the k-mesh misses the band's extremum. It means that there is little or no barrier, and that the other is about the gap.", "The joined cell has rearranged, moving an atom of Ba in BaPdS₂ by 3.4 Å, and another search could end elsewhere.", "The crystals have begun to react or mix, and the values include that. These atoms have lost at least half of their shortest bonds to their own crystal, and are bonded to the other: 2 Pd of BaPdS₂ (from S to B), 1 S of BaPdS₂ (from Pd to Ti) and 3 S of BaPdS₂ (from Pd to B)."]}, "run_times": ["structure search with the learned potential PET-MAD and D3 (236 atoms): 752 s on 16 vCPUs (AMD EPYC).", "r²SCAN+rVV10 potentials and edges of a bulk crystal in our DFT code (8 atoms): 9 s on 16 vCPUs (Intel Xeon).", "HSE06 band edges of a bulk crystal in our DFT code (8 atoms): 12 s on 16 vCPUs (AMD EPYC).", "r²SCAN+rVV10 relaxation of a slab in our DFT code, 3 runs (96 to 236 atoms): 140 to 1,497 s each on 16 vCPUs (AMD EPYC).", "r²SCAN+rVV10 single point of a slab in our DFT code (236 atoms): 268 s on 60 vCPUs (AMD EPYC).", "r²SCAN+rVV10 single point of a slab in our DFT code, 2 runs (96 to 140 atoms): 135 to 227 s each on 16 vCPUs (AMD EPYC)."]}